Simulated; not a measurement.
{"formula": "Y2GeRuO8", "space_group": "C2", "property": "surface energy and band edges", "of": {"face": "(0 2 1)", "terminations": ["half a plane of O, with O at 0.33 Å and O at 0.41 Å beneath it as cut", "half a plane of O, with O at 0.65 Å and O at 1.09 Å beneath it as cut"]}, "method": {"name": "r²SCAN on a slab", "program": "dft"}, "notes": ["The cut leaves half of one plane on each side, and a face that ends in a whole plane can have very different values.", "The cut breaks 10.8 Y–O (2.31 to 2.43 Å), 2.2 Ge–O (1.80 Å) and 1.1 Ru–O (1.81 Å) bonds per nm², for the two new faces together.", "The slab's two sides differ, so its energy and stress are their means, and any pair of numbers is in the order of the terminations.", "The slab is bare and stoichiometric. A learned potential (PET-OMat) chose its cut.", "The remaining notes are on the crystal's structure and ground state.", "r²SCAN can choose the wrong magnetic order, or give one to a crystal that really has none."], "caution": "Some of these results are doubtful; see the notes after them.", "values": {"mean_surface_energy_J_per_m2": null, "ionisation_energy_eV": null, "electron_affinity_eV": null}, "structure": {"cell": {"a": 6.92, "b": 11.075, "c": 4.92, "beta": 131.24}, "sites": [["Y", "2a", 0, 0, 0], ["Y", "2b", 0, 0.2653, 0.5], ["Ge", "2a", 0, 0.5118, 0], ["Ru", "2b", 0, 0.724, 0.5], ["O", "4c", 0.1434, 0.8337, 0.4064], ["O", "4c", 0.1571, 0.4247, 0.9], ["O", "4c", 0.2183, 0.5976, 0.4112], ["O", "4c", 0.2259, 0.1712, 0.0533]], "relaxed_in": "r²SCAN", "starting_structure": "a guess, made by putting other elements into another crystal's structure, and relaxing or resizing it with learned potentials", "slab": {"atoms": 144, "thickness_A": 18.5, "surface_cell": {"a": 6.92, "b": 13.33, "gamma": 88.1}}}, "ground_state": {"method": "r²SCAN", "program": "dft", "energy_above_hull_meV_per_atom": 18, "magnetic_order": "antiferromagnetic"}, "notes_on_the_results": {"notes": ["As cut, the slab has an electric field inside, from a polar cut or from charge that passes between its sides, and it wasn't relaxed. Another termination of this face needn't have one. Such a field tilts a slab's levels, and makes its energy depend on its thickness. So its figures are unreliable, and none is given as a value.", "The remaining notes are on the crystal's structure and ground state.", "Without a U, the gap in r²SCAN of a compound with moments on an open d shell can be several times too narrow.", "The ground state leaves out spin–orbit coupling, which is strong on Ru, and can change or remove the moments, and with them the order and any gap."], "on_the_method": {"known_error": "None applies, since it gives no value."}}, "run_times": {"this_property": ["The learned potential PET-OMat, first guess at the structure, which DFT may not use (24 atoms): 9 s on 4 vCPUs (AMD EPYC).", "The learned potential PET-OMat, screening and relaxations of candidate slabs, 7 runs: from 80 s (at most 96 atoms, 1 face) to 9.1 min (at most 96 atoms, 10 faces) on 16 vCPUs, summing to 23 min.", "r²SCAN single point, 23 runs (spin-polarised): from 37 s (24 atoms, 5×5×5 k-mesh) to 20 min (72 atoms, 81 k-points, cell with vacuum) on 16 vCPUs (Intel Xeon), summing to 2.6 h.", "r²SCAN single point, 4 runs (spin-polarised, cell with vacuum): from 9.7 min (120 atoms, 54 k-points) to 28 min (144 atoms, 40 k-points) on 32 vCPUs (Intel Xeon), summing to 79 min.", "r²SCAN relaxation in a fixed cell, 5 runs (spin-polarised, cell with vacuum): from 2.8 min (72 atoms, 20 k-points, 2 steps) to 17 min (72 atoms, 36 k-points, 10 steps) on 16 vCPUs (Intel Xeon), summing to 32 min.", "HSE06 single point with band energies (24 atoms, 24 k-points, bands at 1 k-point, spin-polarised): 77 s on 16 vCPUs (Intel Xeon).", "r²SCAN single point with band energies (24 atoms, 24 k-points, bands at 1 k-point, spin-polarised): 49 s on 4 vCPUs (Intel Xeon).", "r²SCAN single point with band energies (24 atoms, 63 k-points, bands at 1 k-point, spin-polarised): 25 s on 16 vCPUs (Intel Xeon).", "HSE06 single point (48 atoms, 16 k-points, spin-polarised, cell with vacuum): 14 min on 16 vCPUs (Intel Xeon).", "Together these used 102 vCPU-hours.", "These runs were for 7 cuts of its faces together."]}}